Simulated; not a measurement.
{"property": "nucleation of a metal on a surface: a small cluster, flat against heaped", "metal": "Sb", "atoms": 4, "substrate": "Mo(110)", "series": ["Sb clusters on Mo(110), by the number of atoms", "Clusters of 4 atoms on Mo(110), by the metal", "Clusters of 4 Sb atoms, by the substrate"], "slab": "The slab was cut from the bulk crystal, and its lowest 48 atoms are held. Its cell has 96 atoms.", "method": "Plane-wave PAW DFT, with a dipole correction, a 3×3 k-mesh and 0.15 eV of Gaussian smearing, from which the energies are extrapolated to none. r²SCAN+rVV10 (cutoff 450 eV) chose the structures. RPBE (420 eV) and PBEsol (420 eV) relaxed those again wherever they give a value, with no wider search. Each of these has its own lattice constant. In the DFT code each final energy had a search for lower electronic states with collinear spins, which doesn't try every magnetic order. There is no spin–orbit, zero-point or thermal term, and no vibrations were calculated. The free atom is in each method's lowest state, which needn't be the real atom's.", "search": "The learned potentials PET-MAD-S v1.6.0 and PET-OMat-S v1.0.0 (with D3) relaxed 240 random, grown and altered starts, and any that split or came within 4.3 Å of its periodic image was dropped. r²SCAN+rVV10 at 450 eV on a 2×2 k-mesh shifted off Γ began to relax 14 of their low structures, and went on with 7, of which 3 had the full settings. A potential also chose some of the relaxations' steps, but every structure here ends on DFT's own forces (at most 0.06 eV/Å, or 0.08 in the other relaxed methods).", "definitions": "A cluster is heaped if an atom sits on top of others, or stands over 1.2 Å above one and clearly further from the slab, so an upright one counts. Any other is called flat, and can be tilted, puckered or even three-dimensional. Either may be a saddle. One under which a bond of the slab has parted counts apart, as reacted. Reactions, alloying and defects weren't searched for. But for their difference, the energies are of the lower of flat and heaped, and a positive binding is a gain.", "known_errors": "This method missed our own marks against measurements. In r²SCAN+rVV10, dimers' binding on metals had a median error of 47% (0.09 eV; always guessing the measured median gives 34%), too strong in 6 of 14, with the right sign in 10 of 11 changes over 0.1 eV. Lone atoms' binding, nearly all on metals, had a median error of 26% (0.53 eV; always guessing the measured median gives 15%), too strong in 21 of 26, with the right sign in 48 of 62 changes over 0.1 eV. Whether the flat cluster of six is the lower gave the observed wetting in 50 of 59 pairs, and wrongly said 'wets' in 9 and 'does not wet' in 0, while guessing that metals alone are wetted gets 50. No nitride, silica or passivated face was among these. A search of twice the effort from another seed, on 25 random pairs of this sort, ended over 0.1 eV lower for 8 of 129 structures and as much higher for 1 (by at most 1.2 eV, or 11% of that one's binding against free atoms). It found 6 forms that the first hadn't, and missed 3. With a denser mesh (and a metal one layer thicker) or a wider sheet, the binding per atom of 12 clusters of four against free atoms moved by at most 0.09 eV (2%). Heaped less flat moved by at most 0.11 eV (10% of its mean size), but for one case whose new search missed the lowest heap, by 2.0 eV.", "energies_eV": {"binding per atom, against lone adatoms": {"r²SCAN+rVV10": -0.23, "RPBE": -0.23, "PBEsol": -0.19}, "binding of the last atom, against a lone adatom": {"r²SCAN+rVV10": -0.46, "RPBE": -0.45, "PBEsol": -0.44}, "binding per atom, against free atoms": {"r²SCAN+rVV10": 4.63, "RPBE": 3.9, "PBEsol": 4.84}, "binding against two clusters, of 2 and 2 atoms": {"r²SCAN+rVV10": -0.47, "RPBE": -0.48, "PBEsol": -0.45}}, "agreement_on_the_sign": {"binding per atom, against lone adatoms": "all 3 methods agree"}, "structures_in_r²SCAN+rVV10": {"surface_cell_ang": [[10.89, -7.7], [7.26, 10.27]], "flat": {"shape": "planar", "raised_atoms": 0, "distances_between_neighbours_ang": [3.09, 3.09, 3.18], "each_atom's_nearest_in_the_slab_ang": ["Mo 2.70, Mo 2.82, Mo 2.99", "Mo 2.69, Mo 2.90", "Mo 2.69, Mo 2.90", "Mo 2.70, Mo 2.82, Mo 2.99"], "heights_over_the_clean_slab's_highest_atom_but_H_ang": [2.24, 2.32, 2.32, 2.24], "largest_move_of_a_slab_atom_but_H_ang": 0.13, "bader_charge_e": -1.07, "atoms'_Hirshfeld_moments_muB": [0.0, 0.0, 0.0, 0.0], "moment_of_the_cell_muB": 0.0, "work_function_eV": 4.68, "binding_within_the_cluster_lifted_off_and_frozen_eV": 4.69, "binding_of_that_frozen_cluster_to_the_slab_eV": 13.84, "distance_to_its_periodic_image_ang": 6.5, "atoms_from_its_middle_ang": ["Sb -2.35 2.80 -0.04", "Sb 1.58 0.19 0.04", "Sb -1.58 -0.19 0.04", "Sb 2.35 -2.80 -0.04"], "nearest_slab_atoms_ang": ["Mo 2.30 1.34 -2.28", "Mo -2.30 -1.34 -2.28", "Mo 1.31 -3.90 -2.28", "Mo -1.31 3.90 -2.28", "Mo -3.22 1.23 -2.21", "Mo 3.22 -1.23 -2.21", "Mo 0.43 -1.32 -2.16", "Mo -0.43 1.32 -2.16", "Mo -4.11 3.85 -2.22", "Mo 4.11 -3.85 -2.22"]}, "heaped": {"shape": "planar", "raised_atoms": 2, "distances_between_neighbours_ang": [2.63, 2.84, 2.84], "each_atom's_nearest_in_the_slab_ang": ["Mo 4.91", "Mo 2.71, Mo 2.71, Mo 2.88", "Mo 4.91", "Mo 2.71, Mo 2.71, Mo 2.88"], "heights_over_the_clean_slab's_highest_atom_but_H_ang": [4.87, 2.14, 4.87, 2.14], "largest_move_of_a_slab_atom_but_H_ang": 0.14, "bader_charge_e": -0.76, "atoms'_Hirshfeld_moments_muB": [0.0, 0.0, 0.0, 0.0], "moment_of_the_cell_muB": 0.0, "work_function_eV": 4.51, "binding_within_the_cluster_lifted_off_and_frozen_eV": 5.86, "binding_of_that_frozen_cluster_to_the_slab_eV": 7.96, "distance_to_its_periodic_image_ang": 9.2, "atoms_from_its_middle_ang": ["Sb -1.05 0.79 1.37", "Sb 1.70 -1.19 -1.37", "Sb 1.05 -0.80 1.37", "Sb -1.70 1.20 -1.37"], "nearest_slab_atoms_ang": ["Mo 2.76 0.07 -3.51", "Mo -2.76 -0.06 -3.51", "Mo -0.86 2.63 -3.51", "Mo 0.86 -2.62 -3.51", "Mo 0.00 0.00 -3.37", "Mo -3.63 2.57 -3.42", "Mo 3.63 -2.56 -3.42"]}}, "lone_adatom": {"binding_against_the_free_atom_eV": {"r²SCAN+rVV10": 4.86, "RPBE": 4.12, "PBEsol": 5.03}, "in_r²SCAN+rVV10": {"each_atom's_nearest_in_the_slab_ang": ["Mo 2.71, Mo 2.71, Mo 3.03, Mo 3.03"], "heights_over_the_clean_slab's_highest_atom_but_H_ang": [2.15], "largest_move_of_a_slab_atom_but_H_ang": 0.09, "bader_charge_e": -0.42, "atoms'_Hirshfeld_moments_muB": [0.0], "moment_of_the_cell_muB": 0.0, "work_function_eV": 4.78}}, "free_atom's_unpaired_electrons": {"r²SCAN+rVV10": 3.0, "RPBE": 3.0, "PBEsol": 3.0}, "clean_slab_in_r²SCAN+rVV10": {"work_function_eV": 4.75}, "other_runs": "Those of the lone adatom, the clean slab and the other references are in this pair's record of two atoms, and each smaller cluster's in its own.", "notes_on_the_results": {"doubts": ["With 4 Sb, a heaped structure that was about 1.8 eV lower on the rough settings didn't keep that form as it was relaxed further. So the heaped one that is left lies high, and the energies that would rest on it are left out."]}, "run_times": ["search for a cluster's structures on the learned potential PET-MAD-S v1.6.0 (100 atoms): 675 s on 8 vCPUs (AMD EPYC).", "search for a cluster's structures on the learned potential PET-OMat-S v1.0.0 (100 atoms): 432 s on 8 vCPUs (AMD EPYC).", "r²SCAN+rVV10 points of a first look at a cluster (first steps chosen on PET-MAD-S v1.6.0, corrected to them), in the DFT code, 7 runs (100 atoms): 270 to 424 s each on 8 vCPUs (AMD EPYC 9755).", "r²SCAN+rVV10 points of a first look at a cluster (first steps chosen on PET-OMat-S v1.0.0, corrected to them), in the DFT code, 7 runs (100 atoms): 288 to 436 s each on 8 vCPUs (AMD EPYC 9755).", "r²SCAN+rVV10 points that relax a cluster (first steps chosen on PET-MAD-S v1.6.0, corrected to them), in the DFT code, 5 runs (100 atoms): 141 to 1,427 s each on 8 vCPUs (AMD EPYC 9755).", "r²SCAN+rVV10 points that relax a cluster, with the search for lower states (first steps chosen on PET-MAD-S v1.6.0, corrected to them), in the DFT code, 2 runs (100 atoms): 690 to 2,087 s each on 32 vCPUs (Intel Xeon).", "r²SCAN+rVV10 points that relax a cluster, with the search for lower states (first steps chosen on PET-OMat-S v1.0.0, corrected to them), in the DFT code (100 atoms): 1,209 s on 32 vCPUs (AMD EPYC 9755).", "RPBE points that relax a cluster, with the search for lower states (first steps chosen on PET-MAD-S v1.6.0, corrected to them), in the DFT code (100 atoms): 579 s on 32 vCPUs (AMD EPYC 9755).", "PBEsol points that relax a cluster, with the search for lower states (first steps chosen on PET-MAD-S v1.6.0, corrected to them), in the DFT code (100 atoms): 574 s on 32 vCPUs (AMD EPYC 9755).", "r²SCAN+rVV10 single points of a cluster lifted off its slab, with the search for lower states, in the DFT code, 2 runs (4 atoms): 123 to 325 s each on 8 vCPUs (Intel Xeon).", "RPBE points that relax a cluster, with the search for lower states (first steps chosen on PET-OMat-S v1.0.0, corrected to them), in the DFT code (100 atoms): 512 s on 32 vCPUs (AMD EPYC 9755).", "PBEsol points that relax a cluster, with the search for lower states (first steps chosen on PET-OMat-S v1.0.0, corrected to them), in the DFT code (100 atoms): 370 s on 32 vCPUs (AMD EPYC 9755)."]}